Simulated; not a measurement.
{"property": "segregation of a dopant, solute or vacancy to a planar fault", "host": "Ag", "host_structure": "fcc", "fault": "top of the slip by 1/6[1 1 -2] on (1 1 1)", "guest": "Pt on a site of Ag", "series": ["Guests on sites of Ag at the top of the slip by 1/6[1 1 -2] on (1 1 1) in fcc Ag"], "definition": "A segregation energy is that of the cell with the guest at a site, less that with it at the reference, 10.7 Å from the fault's middle. A negative one means that the fault binds the guest. The crystal has slipped by 0.52 of the vector, where its energy is highest, so a negative one lowers the barrier to slip.", "method": "r²SCAN, with plane waves and PAW, in a fixed periodic cell of 108 sites, in which the faults lie 21 Å apart and the guest 10.1 Å from its images. The learned potential PET-MAD, which knows no charge, relaxed 15 starts, with the guest or its neighbours pushed off each site. r²SCAN relaxed every atom, from each ideal site, keeping each start's symmetry, with each atomic plane's centre held sideways. The plane waves faded out smoothly about a cutoff of 570 eV, with Gaussian smearing of 0.2 eV, and energies are taken to zero width. It was relaxed on 4×4×1 k-points, and its energy is on 6×6×2. The DFT code's search for lower electronic states ran on each final structure, on the coarser mesh, and included magnetic ones. PBEsol and RPBE repeated the main sites as single points on r²SCAN's structures, at 330 and 330 eV. The structures were scaled by 0.988 for PBEsol and 1.026 for RPBE, which brings the pure host to that functional's own volume. There is no spin–orbit coupling, and no vibration or temperature. Neighbours are listed out to 3.54 Å, or to 1.22 times the nearest one's distance if that is more.", "known_errors": "These segregation energies haven't been checked against measurements. Wider or longer cells, or denser k-meshes, moved the energies of ten substitutional solutes in nonmagnetic elemental metals by 0.005 eV (5%) on average, and at most by 0.02. Larger cells weren't tried in compounds. A search with three times the starts and no symmetry changed one of 13 cases drawn at random, none of them an interstitial, by over 0.01 eV. That was Ni in TiN, by 0.06, which can leave its site in several directions. A metal's expansion is an estimate, corrected by the finer mesh's stress and a guessed stiffness, and can differ by 0.05 Å from its relaxed structure's.", "segregation_energy_on_the_site_nearest_the_fault's_middle_eV": {"r2SCAN": 0.04, "PBEsol": 0.048, "RPBE": 0.037}, "agreement": "The methods agree on the sign. They span 0.011, or 26% of their mean size.", "lowest_site_near_the_fault": {"height_ang": -5.96, "segregation_energy_eV": {"r2SCAN": -0.001, "PBEsol": 0.0, "RPBE": -0.001}}, "sites": [{"height_ang": -1.22, "segregation_energy_eV": {"r2SCAN": 0.04, "PBEsol": 0.048, "RPBE": 0.037}, "r2SCAN": {"without_the_guest": {"neighbours_ang": "2 Ag at 2.839, 9 Ag at 2.904, 1 Ag at 3.479, 1 Ag at 3.527", "bader_charge_e": 0.0}, "neighbours_ang": "2 Ag at 2.816, 3 Ag at 2.870, 4 Ag at 2.875, 2 Ag at 2.883, 1 Ag at 3.499", "move_off_the_site_ang": 0.02, "bader_charge_e": -0.53, "segregation_on_the_coarser_mesh_eV": 0.039}}, {"height_ang": -3.59, "segregation_energy_eV": {"r2SCAN": 0.007, "PBEsol": 0.01, "RPBE": 0.006}, "r2SCAN": {"without_the_guest": {"neighbours_ang": "12 Ag at 2.903", "bader_charge_e": 0.0}, "neighbours_ang": "3 Ag at 2.876, 9 Ag at 2.881", "move_off_the_site_ang": 0.0, "bader_charge_e": -0.53, "segregation_on_the_coarser_mesh_eV": 0.012}}, {"height_ang": -5.96, "segregation_energy_eV": {"r2SCAN": -0.001, "PBEsol": 0.0, "RPBE": -0.001}, "r2SCAN": {"without_the_guest": {"neighbours_ang": "12 Ag at 2.903", "bader_charge_e": 0.0}, "neighbours_ang": "12 Ag at 2.880", "move_off_the_site_ang": 0.0, "bader_charge_e": -0.53, "segregation_on_the_coarser_mesh_eV": 0.003}}, {"height_ang": -8.33, "segregation_energy_eV": {"r2SCAN": -0.001}, "r2SCAN": {"without_the_guest": {"neighbours_ang": "12 Ag at 2.903", "bader_charge_e": 0.0}, "neighbours_ang": "12 Ag at 2.880", "move_off_the_site_ang": 0.0, "bader_charge_e": -0.53, "segregation_on_the_coarser_mesh_eV": 0.0}}, {"height_ang": -10.7, "role": "the reference", "stands_at_eV": 0.0, "r2SCAN": {"without_the_guest": {"neighbours_ang": "12 Ag at 2.903", "bader_charge_e": 0.0}, "neighbours_ang": "12 Ag at 2.880", "move_off_the_site_ang": 0.0, "bader_charge_e": -0.53}}], "change_in_the_fault's_energy_for_each_percent_of_those_sites_mJ_per_m2": {"about": "It's an estimate for dilute guests spread at random, with no segregation. One part sums the energies on the 6 atomic planes of Ag nearest the fault, and is uncertain by about 0.7, from the reference alone. The other is from the fault's own stress, as each per cent changes the lattice by −0.058%, taken as alike along all axes.", "r2SCAN": 1.6, "its_parts": {"from_the_sites": 2.0, "from_the_lattice": -0.4}}, "relaxation_volume_at_the_reference_from_the_cell's_pressure_r2SCAN_ang3": -3.0, "clean_fault_r2SCAN": {"energy_mJ_per_m2": 103, "expansion_along_the_normal_ang": 0.07, "volume_for_each_site_ang3": 17.36}, "perfect_crystal_r2SCAN": {"space_group": "Fm-3m (225)", "unstrained_cell_to_which_the_indices_refer": {"a_ang": 4.105, "b_ang": 4.105, "c_ang": 4.105, "alpha": 90.0, "beta": 90.0, "gamma": 90.0}, "bulk_modulus_at_fixed_shape_and_sites_GPa": 103}, "structures_r2SCAN": {"about": "The atoms are those nearest the guest, in Å from it, with z along the fault's normal.", "cell_ang": [[8.708, -5.028, 0.0], [0.0, 10.055, 0.0], [0.755, 0.436, 21.407]], "at_a_height_of_-1.22_ang": ["Pt 0.000 0.000 0.000", "Ag 0.743 -1.227 2.423", "Ag -0.691 1.257 2.423", "Ag -1.440 -0.832 -2.338", "Ag 1.440 -0.832 -2.340", "Ag 0.000 1.663 -2.340", "Ag 1.437 2.489 0.020", "Ag 2.874 0.000 0.020", "Ag -1.435 -2.491 0.021", "Ag -2.875 0.003 0.021", "Ag 1.439 -2.498 0.009", "Ag -1.444 2.496 0.009", "Ag -2.155 -1.244 2.460", "Ag 2.212 1.277 2.458", "Ag 2.913 1.682 -2.359", "Ag -0.002 -3.365 -2.360", "Ag -2.915 1.681 -2.360", "Ag -0.699 -3.757 2.455", "Ag -3.603 1.273 2.455", "Ag 3.659 -1.240 2.454", "Ag 0.755 3.789 2.454", "Ag -0.696 -0.402 4.818", "Ag 2.203 -3.747 2.447", "Ag -2.144 3.782 2.447", "Ag 1.451 0.838 -4.719", "Ag -0.001 -1.677 -4.719", "Ag -1.452 0.838 -4.719", "Ag -4.349 -0.833 -2.348", "Ag -2.896 -3.350 -2.348", "Ag 2.895 -3.351 -2.351"], "at_the_reference": ["Pt 0.000 0.000 0.000", "Ag 1.439 0.831 2.350", "Ag -1.439 -0.831 -2.350", "Ag 0.000 -1.662 2.349", "Ag 1.440 -0.831 -2.349", "Ag -1.440 0.831 2.349", "Ag 0.000 1.662 -2.349", "Ag 1.441 2.495 0.000", "Ag 2.881 0.000 0.000", "Ag -1.441 -2.495 0.000", "Ag 1.440 -2.495 0.000", "Ag -2.881 0.000 0.000", "Ag -1.440 2.495 0.000", "Ag 2.912 1.681 -2.373", "Ag -2.912 -1.681 2.373", "Ag 0.000 -3.363 -2.373", "Ag 2.912 -1.681 2.373", "Ag -2.912 1.681 -2.373", "Ag 0.000 3.363 2.373", "Ag 1.451 -0.838 4.733", "Ag 0.000 -1.676 -4.733", "Ag 0.000 1.676 4.733", "Ag -1.451 0.838 -4.733", "Ag 1.451 0.838 -4.733", "Ag 2.897 3.350 2.366", "Ag -4.350 -0.833 -2.366", "Ag 4.350 0.833 2.366", "Ag -2.897 -3.350 -2.366", "Ag -1.451 -0.838 4.733", "Ag 1.453 -4.183 2.366"]}, "run_times": ["r²SCAN relaxation of the perfect crystal, in the DFT code (1 atoms): 11 s on 8 vCPUs (AMD EPYC).", "r²SCAN single points of the perfect crystal, in the DFT code (9 atoms): 43 s on 8 vCPUs (AMD EPYC).", "r²SCAN relaxations and single points along a slip, in the DFT code, 2 runs (9 atoms): 97 to 761 s each on 16 vCPUs (AMD EPYC).", "a search of a guest's sites and forms on the learned potential PET-MAD (108 atoms): 41 s on 16 vCPUs (AMD EPYC).", "r²SCAN runs of the wide cell without a guest, in the DFT code, 2 runs (108 atoms): 123 to 490 s each on 16 vCPUs (AMD EPYC, Intel Xeon 6975P-C).", "r²SCAN relaxation and single point of a guest at one site, in the DFT code, 5 runs (108 atoms): 1,329 to 3,192 s each on 16 vCPUs (AMD EPYC, AMD EPYC 9755, Intel Xeon).", "PBEsol search for the perfect crystal's volume, in the DFT code (1 atoms): 5 s on 8 vCPUs (AMD EPYC).", "PBEsol single points on r²SCAN's structures, in the DFT code, 4 runs (108 atoms): 214 to 688 s each on 16 vCPUs (AMD EPYC, Intel Xeon).", "RPBE search for the perfect crystal's volume, in the DFT code (1 atoms): 6 s on 8 vCPUs (AMD EPYC).", "RPBE single points on r²SCAN's structures, in the DFT code, 4 runs (108 atoms): 296 to 1,562 s each on 16 vCPUs (AMD EPYC, AMD EPYC 9755, Intel Xeon, Intel Xeon 6975P-C)."]}